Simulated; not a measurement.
{"formula": "Ga2Al2Sb2O9", "space_group": "Pbam", "property": "infrared spectrum", "method": {"name": "r²SCAN, from the harmonic vibrations at Γ and the Born charges", "program": "dft", "known_error": "In our tests of r²SCAN on 200 measured infrared and Raman lines of 41 crystals, half of the frequencies were within 1.6% and nine in ten within 7%, soft ones worst, but no intensity was compared with a measurement."}, "notes": ["By symmetry, the optical modes are 12Ag + 12B1g + 9B2g + 9B3g, seen in Raman spectra alone; 8B1u + 14B2u + 14B3u, seen in infrared spectra alone; and 9Au, seen in neither.", "Only a few kinds of bond are examined in naming a mode's motion, so it may also stretch others.", "The lines are at their harmonic, transverse frequencies. Stability away from Γ wasn't calculated. Intensities are areas, averaged over directions and for a mole of the formula as it's written. A relative one has the largest as 100, and is null where symmetry forbids the line. Brackets give the direction of the field that is absorbed. Only the main shares of the kinetic energy are given.", "The values leave out spin–orbit coupling.", "The remaining notes are on the crystal's structure and ground state.", "The gap in r²SCAN is typically 20 to 30% too narrow, by our tests."], "values": {"infrared_active_lines": 36, "strongest_line_cm-1": 490, "its_intensity_km_per_mol": 2310, "total_intensity_km_per_mol": 12073, "highest_polar_longitudinal_frequency_cm-1": 905, "lines": [{"frequency_cm-1": 83, "symmetry": "Au", "relative_intensity": null, "raman_active": false, "kinetic_energy": "O 52%, Sb 32%"}, {"frequency_cm-1": 97, "symmetry": "B1u (∥ c)", "relative_intensity": 8, "raman_active": false, "kinetic_energy": "O 98%"}, {"frequency_cm-1": 97, "symmetry": "B3g", "relative_intensity": null, "raman_active": true, "kinetic_energy": "Sb 81%"}, {"frequency_cm-1": 102, "symmetry": "B2u (∥ b)", "relative_intensity": 4, "raman_active": false, "kinetic_energy": "O 50%, Sb 29%, Ga 16%"}, {"frequency_cm-1": 103, "symmetry": "B2g", "relative_intensity": null, "raman_active": true, "kinetic_energy": "Sb 77%, Ga 16%"}, {"frequency_cm-1": 113, "symmetry": "B3u (∥ a)", "relative_intensity": 2, "raman_active": false, "kinetic_energy": "O 69%, Ga 19%"}, {"frequency_cm-1": 124, "symmetry": "Ag", "relative_intensity": null, "raman_active": true, "kinetic_energy": "Sb 76%, O 20%"}, {"frequency_cm-1": 129, "symmetry": "B2u (∥ b)", "relative_intensity": 0, "raman_active": false, "kinetic_energy": "Sb 50%, Ga 24%, O 23%"}, {"frequency_cm-1": 130, "symmetry": "Au", "relative_intensity": null, "raman_active": false, "kinetic_energy": "O 56%, Sb 37%"}, {"frequency_cm-1": 132, "symmetry": "Ag", "relative_intensity": null, "raman_active": true, "kinetic_energy": "Sb 98%"}, {"frequency_cm-1": 136, "symmetry": "B1g", "relative_intensity": null, "raman_active": true, "kinetic_energy": "Sb 64%, O 23%"}, {"frequency_cm-1": 147, "symmetry": "B3u (∥ a)", "relative_intensity": 6, "raman_active": false, "kinetic_energy": "Sb 78%"}, {"frequency_cm-1": 162, "symmetry": "B1g", "relative_intensity": null, "raman_active": true, "kinetic_energy": "Sb 86%"}, {"frequency_cm-1": 164, "symmetry": "B3u (∥ a)", "relative_intensity": 0, "raman_active": false, "kinetic_energy": "Ga 62%, O 25%"}, {"frequency_cm-1": 168, "symmetry": "B2u (∥ b)", "relative_intensity": 5, "raman_active": false, "kinetic_energy": "Sb 48%, Ga 33%"}, {"frequency_cm-1": 171, "symmetry": "B3g", "relative_intensity": null, "raman_active": true, "kinetic_energy": "O 47%, Ga 45%"}, {"frequency_cm-1": 174, "symmetry": "B1u (∥ c)", "relative_intensity": 8, "raman_active": false, "kinetic_energy": "O 41%, Sb 39%, Al 20%"}, {"frequency_cm-1": 180, "symmetry": "B2u (∥ b)", "relative_intensity": 3, "raman_active": false, "kinetic_energy": "O 47%, Ga 45%"}, {"frequency_cm-1": 186, "symmetry": "B3u (∥ a)", "relative_intensity": 0, "raman_active": false, "kinetic_energy": "Ga 50%, Sb 30%, O 18%"}, {"frequency_cm-1": 196, "symmetry": "Au", "relative_intensity": null, "raman_active": false, "kinetic_energy": "O 51%, Al 24%, Sb 17%"}, {"frequency_cm-1": 204, "symmetry": "B2g", "relative_intensity": null, "raman_active": true, "kinetic_energy": "Ga 60%, O 19%"}, {"frequency_cm-1": 211, "symmetry": "Ag", "relative_intensity": null, "raman_active": true, "kinetic_energy": "Ga 91%"}, {"frequency_cm-1": 220, "symmetry": "Au", "relative_intensity": null, "raman_active": false, "kinetic_energy": "Ga 40%, O 33%, Al 26%"}, {"frequency_cm-1": 227, "symmetry": "B1g", "relative_intensity": null, "raman_active": true, "kinetic_energy": "Ga 71%, Sb 16%"}, {"frequency_cm-1": 228, "symmetry": "B3u (∥ a)", "relative_intensity": 3, "raman_active": false, "kinetic_energy": "O 76%, Al 18%"}, {"frequency_cm-1": 237, "symmetry": "B2g", "relative_intensity": null, "raman_active": true, "kinetic_energy": "O 82%"}, {"frequency_cm-1": 248, "symmetry": "B1u (∥ c)", "relative_intensity": 2, "raman_active": false, "kinetic_energy": "Ga 54%, O 22%, Al 16%"}, {"frequency_cm-1": 249, "symmetry": "B2u (∥ b)", "relative_intensity": 23, "raman_active": false, "kinetic_energy": "O 67%, Ga 19%"}, {"frequency_cm-1": 249, "symmetry": "B3g", "relative_intensity": null, "raman_active": true, "kinetic_energy": "O 47%, Ga 25%, Al 21%"}, {"frequency_cm-1": 270, "symmetry": "B1g", "relative_intensity": null, "raman_active": true, "kinetic_energy": "O 78%, Sb 15%"}, {"frequency_cm-1": 281, "symmetry": "Ag", "relative_intensity": null, "raman_active": true, "kinetic_energy": "O 82%"}, {"frequency_cm-1": 282, "symmetry": "Au", "relative_intensity": null, "raman_active": false, "kinetic_energy": "O 69%, Ga 22%"}, {"frequency_cm-1": 289, "symmetry": "B2u (∥ b)", "relative_intensity": 13, "raman_active": false, "kinetic_energy": "O 72%, Al 18%"}, {"frequency_cm-1": 307, "symmetry": "B1u (∥ c)", "relative_intensity": 9, "raman_active": false, "kinetic_energy": "O 70%, Ga 15%"}, {"frequency_cm-1": 315, "symmetry": "Ag", "relative_intensity": null, "raman_active": true, "kinetic_energy": "Ga 78%, O 20%"}, {"frequency_cm-1": 320, "symmetry": "B1g", "relative_intensity": null, "raman_active": true, "kinetic_energy": "Ga 73%, O 24%"}, {"frequency_cm-1": 332, "symmetry": "B2g", "relative_intensity": null, "raman_active": true, "kinetic_energy": "Al 56%, O 41%", "motion": "stretches Al–O"}, {"frequency_cm-1": 340, "symmetry": "B3g", "relative_intensity": null, "raman_active": true, "kinetic_energy": "Al 55%, O 45%", "motion": "stretches Al–O"}, {"frequency_cm-1": 341, "symmetry": "B3u (∥ a)", "relative_intensity": 34, "raman_active": false, "kinetic_energy": "O 68%, Sb 16%"}, {"frequency_cm-1": 353, "symmetry": "Ag", "relative_intensity": null, "raman_active": true, "kinetic_energy": "O 83%"}, {"frequency_cm-1": 384, "symmetry": "B3u (∥ a)", "relative_intensity": 0, "raman_active": false, "kinetic_energy": "O 93%"}, {"frequency_cm-1": 387, "symmetry": "B2g", "relative_intensity": null, "raman_active": true, "kinetic_energy": "Al 55%, O 38%"}, {"frequency_cm-1": 389, "symmetry": "Ag", "relative_intensity": null, "raman_active": true, "kinetic_energy": "O 99%"}, {"frequency_cm-1": 392, "symmetry": "B3g", "relative_intensity": null, "raman_active": true, "kinetic_energy": "O 71%, Al 28%"}, {"frequency_cm-1": 393, "symmetry": "B2u (∥ b)", "relative_intensity": 2, "raman_active": false, "kinetic_energy": "O 90%"}, {"frequency_cm-1": 403, "symmetry": "B3g", "relative_intensity": null, "raman_active": true, "kinetic_energy": "Al 70%, Ga 16%"}, {"frequency_cm-1": 406, "symmetry": "B1g", "relative_intensity": null, "raman_active": true, "kinetic_energy": "O 79%, Ga 20%"}, {"frequency_cm-1": 414, "symmetry": "B2g", "relative_intensity": null, "raman_active": true, "kinetic_energy": "Al 46%, O 41%"}, {"frequency_cm-1": 415, "symmetry": "Au", "relative_intensity": null, "raman_active": false, "kinetic_energy": "O 89%", "motion": "stretches Al–O"}, {"frequency_cm-1": 440, "symmetry": "B3u (∥ a)", "relative_intensity": 9, "raman_active": false, "kinetic_energy": "O 54%, Al 37%"}, {"frequency_cm-1": 453, "symmetry": "B2u (∥ b)", "relative_intensity": 16, "raman_active": false, "kinetic_energy": "O 78%"}, {"frequency_cm-1": 466, "symmetry": "B1u (∥ c)", "relative_intensity": 23, "raman_active": false, "kinetic_energy": "O 79%, Al 21%", "motion": "stretches Al–O"}, {"frequency_cm-1": 482, "symmetry": "B3u (∥ a)", "relative_intensity": 18, "raman_active": false, "kinetic_energy": "Al 67%, O 22%", "motion": "stretches Al–O"}, {"frequency_cm-1": 484, "symmetry": "B2u (∥ b)", "relative_intensity": 0, "raman_active": false, "kinetic_energy": "O 47%, Al 44%"}, {"frequency_cm-1": 490, "symmetry": "B2u (∥ b)", "relative_intensity": 100, "raman_active": false, "kinetic_energy": "Al 64%, O 34%", "motion": "stretches Al–O"}, {"frequency_cm-1": 494, "symmetry": "B1g", "relative_intensity": null, "raman_active": true, "kinetic_energy": "O 96%"}, {"frequency_cm-1": 499, "symmetry": "Ag", "relative_intensity": null, "raman_active": true, "kinetic_energy": "O 91%", "motion": "stretches Al–O"}, {"frequency_cm-1": 506, "symmetry": "Au", "relative_intensity": null, "raman_active": false, "kinetic_energy": "O 61%, Al 39%", "motion": "stretches Al–O"}, {"frequency_cm-1": 508, "symmetry": "B3g", "relative_intensity": null, "raman_active": true, "kinetic_energy": "O 87%", "motion": "stretches Al–O"}, {"frequency_cm-1": 518, "symmetry": "B1u (∥ c)", "relative_intensity": 62, "raman_active": false, "kinetic_energy": "O 79%, Al 19%", "motion": "stretches Al–O"}, {"frequency_cm-1": 531, "symmetry": "B2g", "relative_intensity": null, "raman_active": true, "kinetic_energy": "O 88%", "motion": "stretches Al–O"}, {"frequency_cm-1": 539, "symmetry": "Ag", "relative_intensity": null, "raman_active": true, "kinetic_energy": "Al 83%", "motion": "stretches Al–O"}, {"frequency_cm-1": 552, "symmetry": "B2g", "relative_intensity": null, "raman_active": true, "kinetic_energy": "O 91%", "motion": "stretches Al–O"}, {"frequency_cm-1": 555, "symmetry": "B1g", "relative_intensity": null, "raman_active": true, "kinetic_energy": "Al 79%, O 16%", "motion": "stretches Al–O"}, {"frequency_cm-1": 563, "symmetry": "B3u (∥ a)", "relative_intensity": 43, "raman_active": false, "kinetic_energy": "O 81%", "motion": "stretches Al–O"}, {"frequency_cm-1": 580, "symmetry": "B3g", "relative_intensity": null, "raman_active": true, "kinetic_energy": "O 93%", "motion": "stretches Al–O"}, {"frequency_cm-1": 603, "symmetry": "B1g", "relative_intensity": null, "raman_active": true, "kinetic_energy": "O 86%"}, {"frequency_cm-1": 605, "symmetry": "B3u (∥ a)", "relative_intensity": 3, "raman_active": false, "kinetic_energy": "O 87%"}, {"frequency_cm-1": 610, "symmetry": "Au", "relative_intensity": null, "raman_active": false, "kinetic_energy": "O 94%"}, {"frequency_cm-1": 613, "symmetry": "B1u (∥ c)", "relative_intensity": 10, "raman_active": false, "kinetic_energy": "O 92%", "motion": "stretches Al–O"}, {"frequency_cm-1": 621, "symmetry": "B2u (∥ b)", "relative_intensity": 0, "raman_active": false, "kinetic_energy": "O 90%", "motion": "stretches Al–O and Ga–O"}, {"frequency_cm-1": 635, "symmetry": "B3g", "relative_intensity": null, "raman_active": true, "kinetic_energy": "O 92%", "motion": "stretches Ga–O"}, {"frequency_cm-1": 636, "symmetry": "B1g", "relative_intensity": null, "raman_active": true, "kinetic_energy": "O 89%", "motion": "stretches Al–O"}, {"frequency_cm-1": 642, "symmetry": "B1u (∥ c)", "relative_intensity": 41, "raman_active": false, "kinetic_energy": "O 94%", "motion": "stretches Ga–O"}, {"frequency_cm-1": 650, "symmetry": "Ag", "relative_intensity": null, "raman_active": true, "kinetic_energy": "O 93%", "motion": "stretches Al–O"}, {"frequency_cm-1": 654, "symmetry": "B2g", "relative_intensity": null, "raman_active": true, "kinetic_energy": "O 94%", "motion": "stretches Ga–O"}, {"frequency_cm-1": 657, "symmetry": "Au", "relative_intensity": null, "raman_active": false, "kinetic_energy": "O 96%", "motion": "stretches Ga–O and Al–O"}, {"frequency_cm-1": 707, "symmetry": "B2u (∥ b)", "relative_intensity": 12, "raman_active": false, "kinetic_energy": "O 79%, Al 19%", "motion": "stretches Al–O and Ga–O"}, {"frequency_cm-1": 710, "symmetry": "B3u (∥ a)", "relative_intensity": 17, "raman_active": false, "kinetic_energy": "O 84%", "motion": "stretches Al–O and Ga–O"}, {"frequency_cm-1": 731, "symmetry": "B3u (∥ a)", "relative_intensity": 25, "raman_active": false, "kinetic_energy": "O 92%", "motion": "stretches Ga–O"}, {"frequency_cm-1": 732, "symmetry": "B2u (∥ b)", "relative_intensity": 4, "raman_active": false, "kinetic_energy": "O 92%", "motion": "stretches Ga–O"}, {"frequency_cm-1": 753, "symmetry": "Ag", "relative_intensity": null, "raman_active": true, "kinetic_energy": "O 91%", "motion": "stretches Ga–O"}, {"frequency_cm-1": 758, "symmetry": "B1g", "relative_intensity": null, "raman_active": true, "kinetic_energy": "O 93%", "motion": "stretches Ga–O"}, {"frequency_cm-1": 808, "symmetry": "Ag", "relative_intensity": null, "raman_active": true, "kinetic_energy": "O 96%", "motion": "stretches Ga–O and Al–O"}, {"frequency_cm-1": 827, "symmetry": "B1g", "relative_intensity": null, "raman_active": true, "kinetic_energy": "O 95%", "motion": "stretches Ga–O"}, {"frequency_cm-1": 886, "symmetry": "B2u (∥ b)", "relative_intensity": 10, "raman_active": false, "kinetic_energy": "O 92%", "motion": "stretches Ga–O"}, {"frequency_cm-1": 890, "symmetry": "B3u (∥ a)", "relative_intensity": 4, "raman_active": false, "kinetic_energy": "O 92%", "motion": "stretches Ga–O"}]}, "structure": {"cell": {"a": 7.917, "b": 8.019, "c": 5.738}, "sites": [["Ga", "4g", 0.155, 0.3372, 0], ["Al", "4e", 0, 0, 0.2419], ["Sb", "4h", 0.1801, 0.6673, 0.5], ["O", "2c", 0, 0.5, 0], ["O", "4g", 0.1234, 0.904, 0], ["O", "4h", 0.1365, 0.919, 0.5], ["O", "8i", 0.1399, 0.1956, 0.2581]], "relaxed_in": "r²SCAN", "starting_structure": "a guess, made by putting other elements into another crystal's structure, and relaxing or resizing it with learned potentials"}, "ground_state": {"method": "r²SCAN", "program": "dft", "energy_above_hull_meV_per_atom": 0, "magnetic_order": "none"}, "notes_on_the_results": {"notes": ["The Born charges, as means over directions and each element's atoms, are 3.08 for Ga, 3.06 for Al, 3.64 for Sb and −2.17 for O. A line's dipole needn't follow from the mean Born charges, since their principal values run from 3.03 to 4.79 for Sb and from −3.70 to −1.41 for O."]}, "run_times": {"this_property": ["r²SCAN DFPT Γ-point phonons, permittivity and Born charges with their ground state (30 atoms, 24 k-points, further k-points of its own for the field's response): 78 s on 16 vCPUs (AMD EPYC)."]}}